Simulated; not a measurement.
{"formula": "KCmO2", "space_group": "R-3m", "property": "a calculation that gave no result", "of": {"calculation": "magnetocrystalline anisotropy", "settings": {"functional": "r2SCAN", "self-consistent": true}}, "method": {"name": "magnetocrystalline anisotropy, for the crystal as relaxed in r²SCAN", "program": "dft"}, "notes": ["The remaining notes are on the crystal's structure and ground state.", "Nearly all the compounds of Cm from which the hull is built are copies of like elements' compounds, so a missing competing phase is likelier than usual.", "A non-collinear magnetic order, of which none was calculated, may be lower.", "The gap in r²SCAN is typically 20 to 30% too narrow, by our tests.", "With spin–orbit coupling a gap in r²SCAN is usually too narrow, so it needn't be nearer the real one than the gap without.", "r²SCAN can choose the wrong magnetic order, or give one to a crystal that really has none."], "structure": {"cell": {"a": 3.579, "c": 18.706}, "sites": [["K", "3a", 0, 0, 0], ["Cm", "3b", 0, 0, 0.5], ["O", "6c", 0, 0, 0.2308]], "relaxed_in": "r²SCAN", "starting_structure": "a guess, made by putting other elements into another crystal's structure, with its cell estimated from like compounds, by learned potentials and a fit to DFT's volumes"}, "ground_state": {"method": "r²SCAN", "program": "dft", "energy_above_hull_meV_per_atom": 0, "magnetic_order": "antiferromagnetic"}, "notes_on_the_results": {"notes": ["The anisotropy is not settled, since second variation fails for a 5f shell, and self-consistent runs alone aren't made for an order of so low a symmetry. The finest k-mesh has 48 points, with 154 empty bands and a smearing of 0.05 eV."]}, "run_times": {"this_calculation": ["r²SCAN single point with force-theorem magnetic anisotropy (16 atoms, 48 k-points, spin-polarised): 32 s on 16 vCPUs (Intel Xeon).", "pymatgen, Ewald sums of magnetic dipoles: 1 s on 4 vCPUs (Intel Xeon).", "Together these used 8.6 vCPU-minutes."]}}